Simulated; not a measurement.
{"formula": "Sr5In2As", "space_group": "I4/mcm", "property": "Bader charges", "method": {"name": "r²SCAN, with Bader's analysis of the density", "program": "our DFT code", "known_error": "In our tests on over 100 crystals, our DFT code's and VASP's mean charges of an element differed by 0.01 e in the median, and by about 0.3 e at most, in perchlorates, where our DFT code's match a calculation with all the electrons."}, "notes": ["A Bader charge is not an oxidation state: in a salt it's usually smaller, and in an alloy it also counts how the atoms share the space.", "Our own script averages the atoms' charges, and gives any maximum of the density on a bond between two like atoms of a non-metal or metalloid to those atoms.", "Electrons between the atoms, as in an electride, count as an atom's unless the density has a maximum there."], "caution": "The crystal's structure or ground state is in some doubt; see the notes after the results.", "structure": {"cell": {"a": 8.35, "c": 16.556}, "sites": [["Sr", "4c", 0, 0, 0], ["Sr", "16l", 0.1722, 0.6722, 0.1516], ["In", "8h", 0.3779, 0.8779, 0], ["As", "4a", 0, 0, 0.25]], "relaxed_in": "r²SCAN", "starting_structure": "a guess, made by putting other elements into a known structure and scaling its cell"}, "values": {"mean_charges_e": {"Sr": 1.22, "In": -1.81, "As": -2.2}, "mean_basin_volumes_Å3": {"Sr": 25.0, "In": 50.7, "As": 55.7}, "electrons_outside_the_atoms_per_formula_unit": 0.28}, "ground_state": {"method": "r²SCAN", "program": "our DFT code", "energy_above_hull_meV_per_atom": 99, "magnetic_order": "ferromagnetic", "kind_of_order_is_decided_in_this_method": false}, "notes_on_the_results": {"notes": ["The density has maxima away from the nuclei, whose 0.28 electrons per formula unit belong to no atom.", "The basins leave out 2% of the cell, where the density is under 0.001 electrons per bohr³ or belongs to no atom.", "The remaining notes are on the crystal's structure and ground state.", "The magnetic order is undecided, since a rougher run with opposed spins, which are slight within the atomic spheres, ended near or below parallel spins and wasn't followed up. DFT often gives a metal weak moments that the real one lacks, so this one's may not be real."]}, "run_times": {"this_property": ["Our DFT code, r²SCAN single point with Bader charges (16 atoms, 147 k-points, spin-polarised): 53 s on 16 vCPUs (Intel Xeon)."]}}